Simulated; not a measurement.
{"formula": "YCoSi2", "space_group": "P2_1/m", "property": "orbital make-up of the electronic states", "method": {"name": "r²SCAN, with Löwdin's projections of the states", "program": "our DFT code", "known_error": "In our tests on 61 crystals, our DFT code and VASP agreed within 0.05 eV on a centre and 1 point on a share nine times in ten, but another choice of orbitals often changes a share by 10 to 60% of itself, and typically moves a centre by 0.1 eV, or by 0.3 for an early metal's d and 0.7 for a metal's p."}, "notes": ["Our DFT code projects the states on free atoms' orbitals, made orthogonal by Löwdin's method, and our own script averages over energy, so counts and shares are approximate.", "A shell's centre is the mean energy of the middle 80% of its filled states, over all its element's atoms, and its marks are the means around their 10% and 90% points. Its count includes its share of the bonds, so a formally empty shell has one too.", "Energies are from the Fermi level, and states are counted down to −12 eV, or −17 for Y 4d and Si 3p. A shell may have gaps between its marks, so its centre is a mean and needn't be a level. Weight in a distant band can pull a mark far out, and the centre too.", "Densities of states are of both spins, and are converged to about 5%, except beside narrow peaks and in dips. Those at the Fermi level are averaged over about 0.1 eV, so beside a steep edge they take in its tail.", "The rest of the states lies in shells that aren't named, such as most elements' outer s, or in no orbital, as between the atoms. Most metals' empty p shells aren't projected on, so their neighbours' counts and shares take in part of that weight.", "The d shell of Y is wide enough to take in part of the neighbours' states, so its weight in the filled states and at the Fermi level can be too high.", "The remaining notes are on the crystal's structure and ground state.", "r²SCAN can give a metal moments that are too large, or that the real one lacks, and can choose the wrong order."], "values": {"filled_shells": {"Y 4d": {"electrons_per_atom": 2.3, "centre_eV": -2.88, "lower_mark_eV": -8.2, "upper_mark_eV": -0.4}, "Co 3d": {"electrons_per_atom": 8.0, "centre_eV": -2.24, "lower_mark_eV": -4.1, "upper_mark_eV": -0.9}, "Si 3p": {"electrons_per_atom": 2.9, "centre_eV": -3.85, "lower_mark_eV": -7.7, "upper_mark_eV": -1.3}}, "states_at_the_fermi_level_per_eV_per_atom": 0.37, "mean_states_per_eV_per_atom_in_ranges_from_the_fermi_level": {"−1.5 to 0 eV": 0.59, "−0.3 to 0 eV": 0.43, "0 to 0.3 eV": 0.35, "0 to 1.5 eV": 0.37}, "shares_at_the_fermi_level_percent": {"Co 3d": 34, "Y 4d": 32, "Si 3p": 24, "the rest": 10}, "states_at_the_fermi_level_per_eV_per_atom_of_its_element": {"Y 4d": 0.47, "Co 3d": 0.49, "Si 3p": 0.18}}, "structure": {"cell": {"a": 4.218, "b": 3.953, "c": 7.949, "beta": 103.17}, "sites": [["Y", "2e", 0.1011, 0.25, 0.2053], ["Co", "2e", 0.3778, 0.25, 0.6163], ["Si", "2e", 0.4563, 0.25, 0.907], ["Si", "2e", 0.8224, 0.25, 0.5067]], "relaxed_in": "r²SCAN", "starting_structure": "a guess, made by putting other elements into another crystal's structure, and relaxing or resizing it with learned potentials"}, "ground_state": {"method": "r²SCAN", "program": "our DFT code", "energy_above_hull_meV_per_atom": 0, "magnetic_order": "ferromagnetic"}, "notes_on_the_results": {"notes": ["Within 1.5 eV of the Fermi level the density of states, per eV and atom and averaged over about 0.1 eV, is highest (0.92) at the lower end of that range. Within 1.5 eV of the Fermi level it is lowest (0.23) at +1.35 eV."]}, "run_times": {"this_property": ["Our DFT code, r²SCAN single point with density of states (8 atoms, 405 k-points, 2,448-point k-mesh for the density of states, spin-polarised): 52 s on 16 vCPUs (AMD EPYC)."]}}